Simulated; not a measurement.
{"formula": "Ir8Pd", "space_group": "I4/mmm", "property": "Bader charges", "method": {"name": "r²SCAN, with Bader's analysis of the density", "program": "our DFT code", "known_error": "In our tests on over 100 crystals, our DFT code's and VASP's mean charges of an element differed by 0.01 e in the median, and by about 0.3 e at most, in perchlorates, where our DFT code's match a calculation with all the electrons."}, "notes": ["A Bader charge is not an oxidation state: in a salt it's usually smaller, and in an alloy it also counts how the atoms share the space.", "Our own script averages the atoms' charges, and gives any maximum of the density on a bond between two like atoms of a non-metal or metalloid to those atoms.", "Electrons between the atoms, as in an electride, count as an atom's unless the density has a maximum there.", "The values leave out spin–orbit coupling."], "structure": {"cell": {"a": 8.172, "c": 3.846}, "sites": [["Pd", "2a", 0, 0, 0], ["Ir", "8h", 0.3297, 0.3297, 0], ["Ir", "8i", 0.3358, 0, 0]], "relaxed_in": "r²SCAN", "starting_structure": "a guess, made by putting other elements into a known structure and scaling its cell"}, "values": {"mean_charges_e": {"Ir": 0.0, "Pd": 0.02}, "mean_basin_volumes_Å3": {"Pd": 13.2, "Ir": 14.4}}, "ground_state": {"method": "r²SCAN", "program": "our DFT code", "energy_above_hull_meV_per_atom": 51, "magnetic_order": "none"}, "run_times": {"this_property": ["Our DFT code, r²SCAN single point with Bader charges (9 atoms, 648 k-points): 31 s on 4 vCPUs (AMD EPYC)."]}}